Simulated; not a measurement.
{"formula": "YSb3O9", "space_group": "P2_1/m", "property": "a calculation that gave no result", "of": {"calculation": "a search for hops in a learned potential", "settings": {"ion": "O", "by": "interstitial"}}, "method": {"name": "a search for hops in a learned potential, for the crystal as relaxed in r²SCAN", "program": "UPET 0.3.1, and the DFT code"}, "notes": ["The remaining notes are on the crystal's structure and ground state.", "The gap in r²SCAN is typically 20 to 30% too narrow, by our tests."], "caution": "The crystal's structure or ground state is in some doubt; see the notes after the results.", "structure": {"cell": {"a": 5.32, "b": 7.409, "c": 8.081, "beta": 93.74}, "sites": [["Y", "2e", 0.0338, 0.25, 0.4347], ["Sb", "2a", 0, 0, 0], ["Sb", "4f", 0.4701, 0.0052, 0.6981], ["O", "2e", 0.1157, 0.25, 0.9844], ["O", "2e", 0.3375, 0.25, 0.6557], ["O", "2e", 0.4099, 0.25, 0.3097], ["O", "4f", 0.1444, 0.5615, 0.7797], ["O", "4f", 0.2632, 0.5408, 0.4719], ["O", "4f", 0.3227, 0.5661, 0.1135]], "relaxed_in": "r²SCAN", "starting_structure": "a guess, made by putting other elements into another crystal's structure, and relaxing or resizing it with learned potentials"}, "ground_state": {"method": "r²SCAN", "program": "dft", "energy_above_hull_meV_per_atom": 0, "magnetic_order": "none"}, "notes_on_the_results": {"notes": ["No barrier is given for interstitial O, since the search in the learned potential failed to reach the saddle of a hop that may decide the barrier, and a second search, in PET-OMat, gave no sound path either. So DFT had no sound path to calculate. The search ran in the learned potential PET-MAD, in a supercell of 52 atoms that repeats every 9.1 Å, with the crystal's lattice held. The interstitial and its saddles were then relaxed again in a cell of 312 atoms (16.2 Å), whose energies are given. The potential has no notion of charge. The interstitial can rest in several forms. Form A is at (0.12, 0.19, 0.90), with 1 Sb at 1.95 Å and 1 O at 1.42 Å. Form B, which is 0.28 eV higher, is at (0.24, 0.62, 0.35), with 1 Sb at 1.99 Å and 1 O at 1.44 Å. Form C, which is 0.37 eV higher, is at (0.07, 0.75, 0.26), with 1 O at 1.44 Å. Form D, which is 0.31 eV higher, is a pair of O atoms 1.45 Å apart that share one O4 site. Form E, which is 0.31 eV higher, is at (0.98, 0.02, 0.23), with 1 Sb at 2.03 Å and 1 O at 1.45 Å. Form F, which is 0.41 eV higher, is at (0.65, 0.75, 0.04), with 1 O at 1.40 Å. Form H, which is 0.47 eV higher, is at (0.46, 0.56, 0.07), with 1 Sb at 1.97 Å and 1 O at 1.52 Å. Form G is 0.47 eV higher. Energies are counted from the interstitial's lowest form. The interstitial's lowest hops are one from form A to form F, in which 2 atoms move together, by 1.29 and 0.79 Å, with its saddle at 0.67 eV; one from form A to form C, in which 2 atoms move together, by 2.76 and 2.27 Å, at 0.70 eV in the smaller cell; one from form C to form H, in which 2 atoms move together, by 2.71 and 2.13 Å, at 1.11 eV; one from form A to form H, in which 2 atoms move together, by 2.76 and 0.87 Å, at 1.16 eV; one from form F to form F, in which 2 atoms move together, by 2.67 and 2.30 Å, at 1.17 eV. A saddle that is given only for the smaller cell couldn't be followed into the larger. Of 80 candidate hops, 27 were followed to a saddle. The search dropped 11 of the 80 beforehand, for lying over about 5 eV halfway or for sliding to another resting place. As the potential relaxes them, without DFT, the hops that it followed to a saddle cross the crystal along b at 0.70 eV, which is at best an upper limit. That figure doesn't count as a value. Halfway along, and roughly relaxed by the potential in the smaller cell, 3 hops whose saddles weren't reached lie at 0.52 eV, 0.53 eV and 0.57 eV. The search broke down there, so that is no result. Their bands had their highest images at 1.74 eV, 21.82 eV and 10.29 eV when given up, which is no result either. The search was then repeated with PET-OMat as the potential. As the potential relaxes them, without DFT, the hops that it followed to a saddle cross the crystal along b at 1.12 eV, which is at best an upper limit. That figure doesn't count as a value. As the potential relaxes it, a form of the interstitial has equivalent places 0.7 Å apart, which the search counts as one. No saddle was sought for the step between them, so if the path needs that step, the barrier may be higher. Halfway along, and roughly relaxed by the potential in the smaller cell, 2 hops whose saddles weren't reached lie at 0.80 eV and 1.01 eV. The search broke down there, so that is no result. One of their bands had its highest image at 10.78 eV when given up, which is no result either. Every barrier, place, length and energy here, but the perfect crystal's, comes from structures that the learned potential relaxed and DFT didn't. Fixed settings of the search for hops, unless a run says otherwise: BFGS relaxes the defect's forms to 0.015 eV/Å or for 150 steps, whichever comes first. Each hop is first relaxed halfway along, in up to 5 of the roomiest ways past the atoms in between. Only hops that may bear on a barrier, and a few more, get a band, by one of those ways. Another way gets one only if its middle lies below that band's top, so a lower way can be missed. A band starts with 5 to 9 images between its ends, and has springs of 1 eV/Å² and the improved tangent. FIRE moves it to 0.3 eV/Å or for 25 steps, and then, with its top image climbing and looser limits for the others, to 0.04 eV/Å or for 80 steps. A band that passes a resting place is split there. A top image that hasn't settled is then moved on its own, by BFGS. A hop is given up if its ends relax to other places, if over 0.12 eV/Å is left on its top image, or if an atom jumps over 2.2 Å between images. In a larger cell BFGS relaxes each form and saddle to 0.01 eV/Å or for 110 steps, with a saddle kept from moving along its unstable mode, or along its band if none is found. It counts as lost there if its fastest atom's distance to one of its 4 nearest neighbours changes by over 0.3 Å. Any band still running 120 minutes into the search is stopped, and so is any relaxation at 180 minutes. Fixed settings of the denser bands in PET-MAD: up to 12 hops that still have no saddle, and may decide the easiest path or the barrier that was asked for, get such bands from two starts, and keep the lower. Those have 7 to 35 images between their ends, whatever number the run has set, and springs of 5 eV/Å². FIRE moves them whole for up to 250 steps, and only then do their top images climb, by BFGS. They are given up 220 minutes into the search, and in this potential the search's other two limits on time are 180 minutes longer than usual. Within one search, any second potential only recalculates the energies, with no atom moved, and its figures aren't given here.", "The remaining notes are on the crystal's structure and ground state.", "Learned potentials relaxed some other structures of this formula and put them higher, and DFT didn't calculate them, so one may still be lower."]}, "run_times": {"this_calculation": ["The learned potential PET-MAD, relaxations and nudged elastic bands for an interstitial's hops, then single points of the smaller cell in PET-OMat (53 atoms, at least 27 paths, minima and saddles relaxed again with 313 atoms): 4.1 h on 16 vCPUs (Intel Xeon).", "The learned potential PET-OMat, relaxations and nudged elastic bands for an interstitial's hops, then single points of the smaller cell in PET-MAD (53 atoms, at least 46 paths, minima and saddles relaxed again with 313 atoms): 4.0 h on 16 vCPUs (AMD EPYC).", "Together these used 131 vCPU-hours."]}}